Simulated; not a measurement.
{"material": "amorphous La₅₁Si₃₆Al₁₃ oxynitride with 20% N", "family": "silicate, aluminate and oxynitride glasses", "design": {"Al": 13, "Mg": 0, "Sr": 0, "La": 51, "Y": 0, "Sc": 0, "Ta": 0, "Ti": 0, "nitrogen": 20}, "nominal_atomic_percent": {"La": 20.18, "Si": 14.24, "Al": 5.14, "O": 48.34, "N": 12.09}, "method": "One small cell of this glass, which a learned potential quenched from the melt. r²SCAN in the DFT code relaxed the atoms without spin, in a cell whose volume the potential had set, and HSE06 was run on the result. A gap lies between a cell's highest filled and lowest empty levels at Γ, so tail and defect states count. The formation energy is from the elements' crystals and O₂ and N₂ molecules, with no correction. The quench is many orders of magnitude faster than any real melt's, and the glass has no hydrogen or pores, so a deposited film may be denser or lighter. This composition may crystallise, unmix or lose nitrogen when it is really melted.", "check_against_measurements": "None of these values has been checked against measurements.", "atoms_in_the_cell": {"Al": 4, "La": 16, "N": 10, "O": 39, "Si": 12}, "shows_crystalline_order": false, "formation_energy_ev_per_atom": -2.959, "r2scan_gap_ev": 3.076, "hse06_gap_ev": 3.973, "relaxation": {"converged": true, "steps": 7, "energy_change_ev": -0.144, "largest_force_left_ev_per_angstrom": 0.045}, "structure_from_the_learned_potential": {"cubic_cell_side_angstrom": 10.583, "positions_angstrom": {"Al": [[4.219, 6.27, 9.204], [6.906, 4.823, 7.783], [9.163, 4.945, 9.859], [1.51, 0.675, 5.448]], "La": [[6.078, 3.75, 4.231], [3.62, 8.4, 1.433], [7.446, 7.397, 0.113], [2.138, 4.834, 0.645], [3.399, 3.496, 7.109], [5.881, 7.828, 6.469], [2.805, 9.775, 8.276], [0.974, 4.249, 4.478], [0.193, 2.296, 8.472], [6.214, 3.655, 0.234], [9.624, 2.732, 1.762], [1.27, 6.261, 7.472], [9.7, 9.239, 6.642], [7.01, 0.058, 3.264], [6.691, 1.155, 7.482], [3.062, 1.708, 2.721]], "N": [[2.903, 5.062, 8.81], [9.674, 6.617, 9.39], [9.563, 0.097, 2.212], [0.894, 8.623, 3.218], [3.307, 7.445, 3.746], [1.187, 7.574, 0.625], [7.562, 6.286, 6.85], [8.775, 8.86, 4.227], [5.427, 1.182, 9.799], [2.829, 10.175, 4.584]], "O": [[5.504, 8.948, 10.342], [0.903, 5.793, 2.624], [4.118, 6.438, 0.413], [5.564, 9.596, 4.838], [9.799, 2.623, 4.193], [0.02, 0.024, 4.772], [4.045, 7.69, 8.093], [8.074, 3.92, 8.818], [4.829, 1.478, 4.317], [9.607, 1.184, 10.355], [5.136, 0.004, 1.759], [10.145, 6.04, 5.729], [2.985, 0.171, 0.093], [8.306, 4.075, 5.593], [3.784, 2.794, 0.627], [9.396, 7.293, 2.088], [7.537, 9.629, 7.234], [7.98, 5.097, 0.627], [2.752, 5.442, 5.598], [2.165, 2.241, 5.012], [6.958, 7.963, 2.36], [5.894, 5.617, 9.062], [4.431, 0.367, 6.756], [2.848, 1.927, 8.816], [1.273, 3.018, 2.221], [8.043, 6.154, 4.11], [10.532, 3.93, 10.362], [0.793, 8.52, 8.64], [9.496, 9.055, 10.419], [5.882, 3.531, 7.005], [3.81, 4.57, 3.371], [1.579, 8.229, 5.937], [5.258, 5.948, 5.03], [0.988, 3.865, 7.031], [7.388, 1.741, 5.007], [6.98, 2.845, 2.224], [9.143, 1.74, 6.823], [7.467, 10.435, 0.571], [1.123, 0.385, 7.146]], "Si": [[3.766, 5.928, 4.357], [8.248, 7.559, 3.266], [8.562, 5.736, 5.648], [3.74, 1.534, 10.126], [8.78, 2.482, 5.428], [10.118, 9.696, 3.495], [5.83, 10.46, 0.261], [9.143, 10.462, 0.597], [2.18, 8.524, 4.439], [0.485, 7.292, 2.161], [4.381, 0.101, 5.128], [0.046, 7.868, 9.967]]}}, "structure_relaxed_by_dft": {"cubic_cell_side_angstrom": 10.583, "positions_angstrom": {"Al": [[4.245, 6.292, 9.197], [6.923, 4.836, 7.8], [9.16, 4.939, 9.878], [1.527, 0.685, 5.424]], "La": [[6.052, 3.747, 4.273], [3.656, 8.388, 1.453], [7.461, 7.387, 0.087], [2.146, 4.848, 0.638], [3.406, 3.493, 7.15], [5.904, 7.835, 6.496], [2.801, 9.763, 8.276], [0.988, 4.25, 4.456], [0.189, 2.324, 8.47], [6.182, 3.67, 0.252], [9.617, 2.743, 1.739], [1.289, 6.26, 7.448], [9.74, 9.288, 6.639], [6.997, 0.068, 3.244], [6.72, 1.16, 7.51], [3.027, 1.654, 2.7]], "N": [[2.925, 5.078, 8.82], [9.63, 6.621, 9.435], [9.549, 0.101, 2.193], [0.899, 8.629, 3.208], [3.313, 7.439, 3.764], [1.194, 7.562, 0.602], [7.583, 6.271, 6.842], [8.794, 8.869, 4.232], [5.395, 1.169, 9.802], [2.845, 10.177, 4.569]], "O": [[5.484, 8.942, 10.321], [0.924, 5.802, 2.604], [4.144, 6.44, 0.412], [5.579, 9.586, 4.818], [9.78, 2.639, 4.168], [0.032, 0.065, 4.731], [4.02, 7.701, 8.087], [8.088, 3.924, 8.829], [4.823, 1.471, 4.311], [9.528, 1.204, 10.332], [5.139, 10.557, 1.757], [10.155, 5.991, 5.691], [2.97, 0.171, 0.171], [8.268, 4.059, 5.587], [3.765, 2.781, 0.631], [9.416, 7.304, 2.086], [7.566, 9.649, 7.298], [7.976, 5.065, 0.643], [2.746, 5.427, 5.599], [2.169, 2.244, 4.982], [6.977, 7.968, 2.362], [5.944, 5.706, 9.067], [4.449, 0.348, 6.751], [2.811, 1.877, 8.846], [1.27, 3.017, 2.217], [8.039, 6.165, 4.102], [10.537, 3.931, 10.359], [0.777, 8.518, 8.627], [9.492, 9.067, 10.413], [5.867, 3.537, 7.086], [3.841, 4.588, 3.37], [1.563, 8.248, 5.935], [5.253, 5.924, 5.073], [0.964, 3.848, 7.04], [7.381, 1.724, 5.014], [6.951, 2.811, 2.224], [9.139, 1.763, 6.806], [7.446, 10.422, 0.573], [1.127, 0.381, 7.115]], "Si": [[3.773, 5.927, 4.38], [8.268, 7.567, 3.264], [8.573, 5.719, 5.63], [3.716, 1.512, 10.151], [8.769, 2.481, 5.401], [10.121, 9.708, 3.479], [5.813, 10.445, 0.252], [9.115, 10.467, 0.579], [2.183, 8.523, 4.442], [0.501, 7.296, 2.144], [4.404, 0.088, 5.125], [0.041, 7.867, 9.961]]}}, "run_times": ["a learned potential's quench at 7 K/ps in LAMMPS, 4 melts to a run, 4 runs (397 to 399 atoms): 3,474 to 3,510 s each on 4 vCPUs (AMD EPYC).", "a learned potential's quench of 6 small cells in LAMMPS (81 atoms): 161 s on 4 vCPUs (AMD EPYC).", "r²SCAN relaxation, 6 runs (81 to 83 atoms): 37 to 197 s each on 16 vCPUs (AMD EPYC, Intel Xeon).", "r²SCAN single point, 6 runs (81 to 83 atoms): 6 to 12 s each on 16 vCPUs (AMD EPYC, Intel Xeon).", "HSE06 single point, 6 runs (81 to 83 atoms): 14 to 26 s each on 16 vCPUs (AMD EPYC)."]}